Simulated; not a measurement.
{"series": "Co clusters on bare AlN(10-10)", "what_changes": "the number of atoms", "about": "These values are gathered from the members' own records, and the series may have further members that aren't given here. A pair of members is compared in the methods that have both. The methods disagree on it if two put it in opposite orders, each by more than any stated margin, and it's otherwise too close to tell if one is within that margin. Signs are counted likewise. A percentage is null where the mean size is within the margin. Agreement between methods doesn't show that they're right.", "quantities": [{"quantity": "binding of the last atom, against a lone adatom, in eV", "methods_and_checks": ["Slab DFT in our DFT code, on the lowest flat and heaped clusters that a search with learned potentials and DFT found. Each semilocal method relaxed those, and any hybrid's or VASP's values are single points. A positive binding is a gain. One that breaks or much stretches a bond of the slab counts as reacted, and is used only where no other was found, or where most clusters react. A cluster is heaped if an atom sits on top of others, or stands over 1.2 Å above one and clearly further from the slab, so an upright one counts. Any other is called flat, and can be tilted, puckered or even three-dimensional. Either may be a saddle. This method missed our own marks against measurements. In r²SCAN+rVV10, dimers' binding on metals had a median error of 47% (0.09 eV; always guessing the measured median gives 34%), too strong in 6 of 14, with the right sign in 10 of 11 changes over 0.1 eV. Lone atoms' binding, nearly all on metals, had a median error of 26% (0.53 eV; always guessing the measured median gives 15%), too strong in 21 of 26, with the right sign in 48 of 62 changes over 0.1 eV. Whether the flat cluster of six is the lower gave the observed wetting in 50 of 59 pairs, and wrongly said 'wets' in 9 and 'does not wet' in 0, while guessing that metals alone are wetted gets 50. No nitride, silica or passivated face was among these. The search can miss a form's lowest cluster, and the slab, its mesh or a sheet's cell can be too small. A search of twice the effort from another seed, on 25 random pairs whose surface mostly stays intact, ended over 0.1 eV lower for 8 of 129 structures and as much higher for 1 (by at most 1.2 eV, or 11% of that one's binding against free atoms). It found 6 forms that the first hadn't, and missed 3. With a denser mesh (and a metal one layer thicker) or a wider sheet, the binding per atom of 12 clusters of four against free atoms moved by at most 0.09 eV (2%). Heaped less flat moved by at most 0.11 eV (10% of its mean size), but for one case whose new search missed the lowest heap, by 2.0 eV."], "members": [{"member": "2 atoms", "note": "In PBEsol and rev-vdW-DF2 its lone adatom is another, from a wider search.", "r²SCAN+rVV10": 1.02, "PBEsol": 0.65, "rev-vdW-DF2": 0.88, "HSE06+D3(BJ)": 0.77}, {"member": "3 atoms", "note": "In PBEsol and rev-vdW-DF2 its lone adatom is another, from a wider search.", "r²SCAN+rVV10": 0.87, "PBEsol": 1.79, "rev-vdW-DF2": 1.62}, {"member": "4 atoms", "note": "In PBEsol and rev-vdW-DF2 its lone adatom is another, from a wider search. Its own record lists doubts.", "r²SCAN+rVV10": 0.91, "PBEsol": 0.63, "rev-vdW-DF2": 0.57}, {"member": "5 atoms", "note": "In PBEsol and rev-vdW-DF2 its lone adatom is another, from a wider search. Its own record lists doubts.", "r²SCAN+rVV10": 1.34, "PBEsol": 1.74, "rev-vdW-DF2": 1.88}, {"member": "6 atoms", "note": "Its flat form's atoms differ in height by 1.0 Å, so that form isn't a level layer. In PBEsol and rev-vdW-DF2 its lone adatom is another, from a wider search. Its own record lists doubts.", "r²SCAN+rVV10": 1.05, "PBEsol": 1.17, "rev-vdW-DF2": 1.05}], "agreement": {"margin": 0.05, "all methods": {"on_each_member's_sign": {"agree": 5, "disagree": 0}, "on_each_pair's_order": {"agree": 4, "disagree": 2, "too_close_to_tell": 4}}, "PBEsol against r²SCAN+rVV10": {"on_each_member's_sign": {"agree": 5, "disagree": 0}, "on_each_pair's_order": {"agree": 4, "disagree": 2, "too_close_to_tell": 4}, "mean_difference": 0.158, "mean_absolute_difference_as_percent_of_the_mean_size": 40.3, "mean_absolute_difference_in_changes_between_members_as_percent_of_their_mean_size": 301.9}, "rev-vdW-DF2 against r²SCAN+rVV10": {"on_each_member's_sign": {"agree": 5, "disagree": 0}, "on_each_pair's_order": {"agree": 6, "disagree": 2, "too_close_to_tell": 2}, "mean_difference": 0.162, "mean_absolute_difference_as_percent_of_the_mean_size": 34.1, "mean_absolute_difference_in_changes_between_members_as_percent_of_their_mean_size": 264.8}}}, {"quantity": "energy per atom over the bulk metal, in eV", "methods_and_checks": ["Slab DFT in our DFT code, on the lowest flat and heaped clusters that a search with learned potentials and DFT found. Each semilocal method relaxed those, and any hybrid's or VASP's values are single points. A positive binding is a gain. One that breaks or much stretches a bond of the slab counts as reacted, and is used only where no other was found, or where most clusters react. A cluster is heaped if an atom sits on top of others, or stands over 1.2 Å above one and clearly further from the slab, so an upright one counts. Any other is called flat, and can be tilted, puckered or even three-dimensional. Either may be a saddle. This method missed our own marks against measurements. In r²SCAN+rVV10, dimers' binding on metals had a median error of 47% (0.09 eV; always guessing the measured median gives 34%), too strong in 6 of 14, with the right sign in 10 of 11 changes over 0.1 eV. Lone atoms' binding, nearly all on metals, had a median error of 26% (0.53 eV; always guessing the measured median gives 15%), too strong in 21 of 26, with the right sign in 48 of 62 changes over 0.1 eV. Whether the flat cluster of six is the lower gave the observed wetting in 50 of 59 pairs, and wrongly said 'wets' in 9 and 'does not wet' in 0, while guessing that metals alone are wetted gets 50. No nitride, silica or passivated face was among these. The search can miss a form's lowest cluster, and the slab, its mesh or a sheet's cell can be too small. A search of twice the effort from another seed, on 25 random pairs whose surface mostly stays intact, ended over 0.1 eV lower for 8 of 129 structures and as much higher for 1 (by at most 1.2 eV, or 11% of that one's binding against free atoms). It found 6 forms that the first hadn't, and missed 3. With a denser mesh (and a metal one layer thicker) or a wider sheet, the binding per atom of 12 clusters of four against free atoms moved by at most 0.09 eV (2%). Heaped less flat moved by at most 0.11 eV (10% of its mean size), but for one case whose new search missed the lowest heap, by 2.0 eV."], "members": [{"member": "2 atoms", "note": "In PBEsol and rev-vdW-DF2 its lone adatom is another, from a wider search.", "r²SCAN+rVV10": 1.66, "PBEsol": 2.18, "rev-vdW-DF2": 1.92}, {"member": "3 atoms", "note": "In PBEsol and rev-vdW-DF2 its lone adatom is another, from a wider search.", "r²SCAN+rVV10": 1.54, "PBEsol": 1.69, "rev-vdW-DF2": 1.53}, {"member": "4 atoms", "note": "In PBEsol and rev-vdW-DF2 its lone adatom is another, from a wider search. Its own record lists doubts.", "r²SCAN+rVV10": 1.47, "PBEsol": 1.74, "rev-vdW-DF2": 1.59}, {"member": "5 atoms", "note": "In PBEsol and rev-vdW-DF2 its lone adatom is another, from a wider search. Its own record lists doubts.", "r²SCAN+rVV10": 1.35, "PBEsol": 1.54, "rev-vdW-DF2": 1.37}, {"member": "6 atoms", "note": "Its flat form's atoms differ in height by 1.0 Å, so that form isn't a level layer. In PBEsol and rev-vdW-DF2 its lone adatom is another, from a wider search. Its own record lists doubts.", "r²SCAN+rVV10": 1.31, "PBEsol": 1.51, "rev-vdW-DF2": 1.36}], "agreement": {"margin": 0.04, "all methods": {"on_each_member's_sign": {"agree": 5, "disagree": 0}, "on_each_pair's_order": {"agree": 8, "disagree": 1, "too_close_to_tell": 1}}, "PBEsol against r²SCAN+rVV10": {"on_each_member's_sign": {"agree": 5, "disagree": 0}, "on_each_pair's_order": {"agree": 8, "disagree": 1, "too_close_to_tell": 1}, "mean_difference": 0.266, "mean_absolute_difference_as_percent_of_the_mean_size": 18.1, "mean_absolute_difference_in_changes_between_members_as_percent_of_their_mean_size": 92.1}, "rev-vdW-DF2 against r²SCAN+rVV10": {"on_each_member's_sign": {"agree": 5, "disagree": 0}, "on_each_pair's_order": {"agree": 8, "disagree": 1, "too_close_to_tell": 1}, "mean_difference": 0.088, "mean_absolute_difference_as_percent_of_the_mean_size": 6.3, "mean_absolute_difference_in_changes_between_members_as_percent_of_their_mean_size": 71.9}}}, {"quantity": "heaped less flat, for the whole cluster (positive if flat is lower), in eV", "methods_and_checks": ["Slab DFT in our DFT code, on the lowest flat and heaped clusters that a search with learned potentials and DFT found. Each semilocal method relaxed those, and any hybrid's or VASP's values are single points. A positive binding is a gain. One that breaks or much stretches a bond of the slab counts as reacted, and is used only where no other was found, or where most clusters react. A cluster is heaped if an atom sits on top of others, or stands over 1.2 Å above one and clearly further from the slab, so an upright one counts. Any other is called flat, and can be tilted, puckered or even three-dimensional. Either may be a saddle. This method missed our own marks against measurements. In r²SCAN+rVV10, dimers' binding on metals had a median error of 47% (0.09 eV; always guessing the measured median gives 34%), too strong in 6 of 14, with the right sign in 10 of 11 changes over 0.1 eV. Lone atoms' binding, nearly all on metals, had a median error of 26% (0.53 eV; always guessing the measured median gives 15%), too strong in 21 of 26, with the right sign in 48 of 62 changes over 0.1 eV. Whether the flat cluster of six is the lower gave the observed wetting in 50 of 59 pairs, and wrongly said 'wets' in 9 and 'does not wet' in 0, while guessing that metals alone are wetted gets 50. No nitride, silica or passivated face was among these. The search can miss a form's lowest cluster, and the slab, its mesh or a sheet's cell can be too small. A search of twice the effort from another seed, on 25 random pairs whose surface mostly stays intact, ended over 0.1 eV lower for 8 of 129 structures and as much higher for 1 (by at most 1.2 eV, or 11% of that one's binding against free atoms). It found 6 forms that the first hadn't, and missed 3. With a denser mesh (and a metal one layer thicker) or a wider sheet, the binding per atom of 12 clusters of four against free atoms moved by at most 0.09 eV (2%). Heaped less flat moved by at most 0.11 eV (10% of its mean size), but for one case whose new search missed the lowest heap, by 2.0 eV."], "members": [{"member": "3 atoms", "note": "In PBEsol and rev-vdW-DF2 its lone adatom is another, from a wider search.", "r²SCAN+rVV10": 1.36, "PBEsol": 1.64, "rev-vdW-DF2": 1.46}, {"member": "4 atoms", "note": "In PBEsol and rev-vdW-DF2 its lone adatom is another, from a wider search. Its own record lists doubts.", "r²SCAN+rVV10": 0.46, "PBEsol": 0.17, "rev-vdW-DF2": 0.07, "HSE06+D3(BJ)": 0.51}, {"member": "5 atoms", "note": "In PBEsol and rev-vdW-DF2 its lone adatom is another, from a wider search. Its own record lists doubts.", "r²SCAN+rVV10": 0.54, "PBEsol": 0.56, "rev-vdW-DF2": 0.84}, {"member": "6 atoms", "note": "Its flat form's atoms differ in height by 1.0 Å, so that form isn't a level layer. In PBEsol and rev-vdW-DF2 its lone adatom is another, from a wider search. Its own record lists doubts.", "r²SCAN+rVV10": 0.36, "PBEsol": -0.01, "rev-vdW-DF2": -0.06, "HSE06+D3(BJ)": -0.05}], "agreement": {"margin": 0.05, "all methods": {"on_each_member's_sign": {"agree": 3, "disagree": 1}, "on_each_pair's_order": {"agree": 6, "disagree": 0}}, "PBEsol against r²SCAN+rVV10": {"on_each_member's_sign": {"agree": 3, "disagree": 0, "too_close_to_tell": 1}, "on_each_pair's_order": {"agree": 6, "disagree": 0}, "mean_difference": -0.09, "mean_absolute_difference_as_percent_of_the_mean_size": 35.3, "mean_absolute_difference_in_changes_between_members_as_percent_of_their_mean_size": 73.4}, "rev-vdW-DF2 against r²SCAN+rVV10": {"on_each_member's_sign": {"agree": 3, "disagree": 1}, "on_each_pair's_order": {"agree": 6, "disagree": 0}, "mean_difference": -0.103, "mean_absolute_difference_as_percent_of_the_mean_size": 44.5, "mean_absolute_difference_in_changes_between_members_as_percent_of_their_mean_size": 86.0}, "HSE06+D3(BJ) against r²SCAN+rVV10": {"on_each_member's_sign": {"agree": 1, "disagree": 0, "too_close_to_tell": 1}, "on_each_pair's_order": {"agree": 1, "disagree": 0}, "mean_difference": -0.18, "mean_absolute_difference_as_percent_of_the_mean_size": 56.1, "mean_absolute_difference_in_changes_between_members_as_percent_of_their_mean_size": 460.0}}}]}